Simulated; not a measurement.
{"material": "amorphous Si₉₅Ti₅ oxynitride with 30% N", "family": "silicate, aluminate and oxynitride glasses", "design": {"Al": 0, "Mg": 0, "Sr": 0, "La": 0, "Y": 0, "Sc": 0, "Ta": 0, "Ti": 5, "nitrogen": 30}, "nominal_atomic_percent": {"Si": 34.68, "Ti": 1.82, "O": 44.44, "N": 19.05}, "method": "One small cell of this glass, which a learned potential quenched from the melt. r²SCAN in the DFT code relaxed the atoms without spin, in a cell whose volume the potential had set, and HSE06 was run on the result. A gap lies between a cell's highest filled and lowest empty levels at Γ, so tail and defect states count. The formation energy is from the elements' crystals and O₂ and N₂ molecules, with no correction. The quench is many orders of magnitude faster than any real melt's, and the glass has no hydrogen or pores, so a deposited film may be denser or lighter. This composition may crystallise, unmix or lose nitrogen when it is really melted.", "check_against_measurements": "None of these values has been checked against measurements.", "atoms_in_the_cell": {"N": 16, "O": 36, "Si": 29, "Ti": 1}, "shows_crystalline_order": false, "formation_energy_ev_per_atom": -2.243, "r2scan_gap_ev": 2.638, "hse06_gap_ev": 3.869, "relaxation": {"converged": true, "steps": 5, "energy_change_ev": -0.082, "largest_force_left_ev_per_angstrom": 0.045}, "structure_from_the_learned_potential": {"cubic_cell_side_angstrom": 10.253, "positions_angstrom": {"N": [[6.164, 0.296, 1.339], [9.672, 3.229, 1.905], [9.562, 6.148, 5.345], [9.634, 1.094, 4.132], [3.614, 8.139, 7.855], [0.155, 8.655, 4.404], [9.281, 6.979, 9.603], [4.366, 0.771, 2.904], [6.837, 5.34, 4.098], [1.12, 0.584, 6.346], [8.021, 9.728, 9.637], [8.58, 9.56, 2.253], [6.865, 4.377, 1.107], [7.309, 4.601, 8.576], [7.624, 2.121, 2.788], [5.114, 6.269, 9.599]], "O": [[7.266, 1.831, 7.916], [9.934, 5.244, 7.623], [4.255, 8.622, 0.998], [1.048, 7.755, 6.965], [3.658, 0.955, 0.226], [6.14, 3.533, 6.172], [6.751, 7.928, 0.857], [1.737, 7.251, 9.59], [7.363, 7.696, 5.22], [0.81, 5.589, 1.118], [6.791, 0.264, 4.118], [9.527, 4.225, 9.918], [2.514, 2.479, 7.99], [1.915, 0.303, 3.732], [3.322, 1.802, 5.308], [3.765, 0.467, 7.433], [9.86, 3.818, 4.488], [4.029, 4.796, 5.217], [5.868, 9.186, 6.791], [2.036, 6.507, 5.098], [9.775, 1.29, 8.569], [8.729, 3.5, 6.515], [7.534, 7.52, 7.893], [1.399, 9.643, 8.707], [5.488, 6.576, 6.803], [1.386, 4.261, 6.094], [1.815, 3.27, 0.372], [3.213, 5.544, 7.518], [5.287, 3.703, 3.335], [3.812, 9.445, 5.202], [9.358, 9.233, 7.524], [0.414, 8.061, 1.561], [4.825, 3.568, 9.607], [7.948, 2.036, 0.098], [5.149, 6.208, 2.005], [8.682, 7.002, 3.007]], "Si": [[0.477, 6.979, 0.34], [4.469, 0.004, 1.27], [8.127, 6.461, 4.448], [5.244, 7.297, 0.772], [9.965, 4.557, 6.057], [8.219, 1.132, 9.063], [5.56, 4.349, 4.88], [7.343, 3.371, 7.302], [0.646, 0.074, 4.721], [4.264, 9.343, 6.794], [2.661, 5.248, 5.978], [0.611, 7.279, 5.452], [9.442, 2.698, 3.505], [3.419, 0.513, 4.279], [1.948, 8.159, 8.262], [8.942, 5.341, 8.863], [4.37, 6.585, 8.022], [6.082, 4.97, 2.545], [2.628, 1.434, 6.756], [7.394, 9.426, 0.962], [8.608, 8.368, 8.729], [0.274, 0.105, 7.764], [6.049, 1.101, 2.879], [6.601, 7.757, 6.619], [8.026, 3.064, 1.312], [8.248, 0.498, 3.406], [9.649, 8.304, 2.809], [6.029, 4.7, 9.768], [0.444, 4.046, 0.793]], "Ti": [[3.247, 2.583, 9.678]]}}, "structure_relaxed_by_dft": {"cubic_cell_side_angstrom": 10.253, "positions_angstrom": {"N": [[6.166, 0.293, 1.349], [9.662, 3.224, 1.893], [9.573, 6.158, 5.346], [9.629, 1.108, 4.135], [3.607, 8.137, 7.847], [0.163, 8.665, 4.395], [9.287, 6.962, 9.596], [4.371, 0.77, 2.915], [6.864, 5.318, 4.099], [1.128, 0.575, 6.337], [8.034, 9.722, 9.627], [8.572, 9.546, 2.257], [6.851, 4.346, 1.108], [7.303, 4.586, 8.567], [7.618, 2.115, 2.777], [5.119, 6.263, 9.607]], "O": [[7.272, 1.824, 7.896], [9.933, 5.251, 7.62], [4.257, 8.622, 0.997], [1.036, 7.775, 6.978], [3.652, 0.956, 0.244], [6.131, 3.536, 6.172], [6.748, 7.94, 0.85], [1.733, 7.26, 9.595], [7.35, 7.678, 5.22], [0.81, 5.583, 1.12], [6.801, 0.26, 4.115], [9.54, 4.205, 9.896], [2.487, 2.473, 8.005], [1.903, 0.339, 3.717], [3.311, 1.819, 5.324], [3.781, 0.482, 7.459], [9.902, 3.843, 4.456], [4.03, 4.816, 5.226], [5.858, 9.177, 6.788], [2.054, 6.537, 5.123], [9.775, 1.29, 8.544], [8.731, 3.499, 6.485], [7.532, 7.512, 7.893], [1.399, 9.655, 8.711], [5.488, 6.568, 6.816], [1.394, 4.265, 6.101], [1.828, 3.275, 0.381], [3.209, 5.548, 7.533], [5.271, 3.722, 3.35], [3.777, 9.484, 5.222], [9.35, 9.231, 7.521], [0.402, 8.06, 1.554], [4.804, 3.557, 9.611], [7.951, 2.021, 0.083], [5.177, 6.209, 2.02], [8.687, 7.0, 3.005]], "Si": [[0.478, 6.972, 0.345], [4.471, 10.252, 1.28], [8.136, 6.459, 4.447], [5.252, 7.291, 0.784], [9.971, 4.563, 6.051], [8.225, 1.124, 9.04], [5.554, 4.365, 4.893], [7.348, 3.359, 7.282], [0.649, 0.084, 4.715], [4.256, 9.351, 6.798], [2.662, 5.268, 5.984], [0.616, 7.289, 5.461], [9.418, 2.718, 3.509], [3.403, 0.539, 4.282], [1.944, 8.17, 8.271], [8.944, 5.33, 8.856], [4.367, 6.587, 8.028], [6.095, 4.954, 2.555], [2.637, 1.427, 6.769], [7.398, 9.432, 0.95], [8.618, 8.351, 8.723], [0.271, 0.089, 7.755], [6.058, 1.094, 2.889], [6.591, 7.75, 6.62], [8.032, 3.041, 1.294], [8.26, 0.493, 3.398], [9.65, 8.298, 2.81], [6.022, 4.678, 9.767], [0.441, 4.044, 0.78]], "Ti": [[3.23, 2.567, 9.684]]}}, "run_times": ["a learned potential's quench at 7 K/ps in LAMMPS, 4 melts to a run, 4 runs (397 to 400 atoms): 4,833 to 4,891 s each on 4 vCPUs (AMD EPYC).", "a learned potential's quench of 6 small cells in LAMMPS (82 atoms): 257 s on 4 vCPUs (AMD EPYC).", "r²SCAN relaxation, 6 runs (77 to 82 atoms): 31 to 56 s each on 16 vCPUs (AMD EPYC).", "r²SCAN single point, 6 runs (77 to 82 atoms): 6 to 12 s each on 16 vCPUs (AMD EPYC, Intel Xeon).", "HSE06 single point, 6 runs (77 to 82 atoms): 12 to 31 s each on 16 vCPUs (AMD EPYC, Intel Xeon)."]}